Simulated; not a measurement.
{"formula": "Cu5Si2Te7", "space_group": "C2", "property": "orbital make-up of the electronic states", "method": {"name": "r²SCAN+rVV10, with Löwdin's projections of the states", "program": "our DFT code", "known_error": "In our tests on 61 crystals, our DFT code and VASP agreed within 0.05 eV on a centre and 1 point on a share nine times in ten, but another choice of orbitals often changes a share by 10 to 60% of itself, and typically moves a centre by 0.1 eV, or by 0.3 for an early metal's d and 0.7 for a metal's p."}, "notes": ["Our DFT code projects the states on free atoms' orbitals, made orthogonal by Löwdin's method, and our own script averages over energy, so counts and shares are approximate.", "A shell's centre is the mean energy of the middle 80% of its filled states, over all its element's atoms, and its marks are the means around their 10% and 90% points. Its count includes its share of the bonds, so a formally empty shell has one too.", "Energies are from the Fermi level, and states are counted down to −12 eV, or −17 for Si 3p, Te 5s and Te 5p. A shell may have gaps between its marks, so its centre is a mean and needn't be a level. Weight in a distant band can pull a mark far out, and the centre too.", "Densities of states are of both spins, and are converged to about 5%, except beside narrow peaks and in dips. Those at the Fermi level are averaged over about 0.1 eV, so beside a steep edge they take in its tail.", "The rest of the states lies in shells that aren't named, such as most elements' outer s, or in no orbital, as between the atoms. Most metals' empty p shells aren't projected on, so their neighbours' counts and shares take in part of that weight.", "These states are calculated without spin–orbit coupling, which would split Te 5p."], "structure": {"cell": {"a": 13.096, "b": 5.914, "c": 9.269, "beta": 98.3}, "sites": [["Cu", "2a", 0, 0, 0], ["Cu", "4c", 0.1429, 0.0124, 0.4323], ["Cu", "4c", 0.2126, 0.505, 0.1421], ["Si", "4c", 0.0724, 0.4945, 0.7189], ["Te", "2b", 0, 0.7571, 0.5], ["Te", "4c", 0.0728, 0.2505, 0.2138], ["Te", "4c", 0.1442, 0.7553, 0.9275], ["Te", "4c", 0.2179, 0.2586, 0.6449]], "relaxed_in": "r²SCAN+rVV10", "starting_structure": "a guess, made by putting other elements into another crystal's structure, and relaxing or resizing it with learned potentials"}, "values": {"filled_shells": {"Cu 3d": {"electrons_per_atom": 9.8, "centre_eV": -2.49, "lower_mark_eV": -3.7, "upper_mark_eV": -1.3}, "Si 3p": {"electrons_per_atom": 2.5, "centre_eV": null, "lower_mark_eV": null, "upper_mark_eV": -1.7}, "Te 5s": {"electrons_per_atom": 1.8, "centre_eV": -11.74, "lower_mark_eV": -12.9, "upper_mark_eV": -6.7}, "Te 5p": {"electrons_per_atom": 4.5, "centre_eV": -3.36, "lower_mark_eV": -5.8, "upper_mark_eV": -0.7}}, "states_at_the_fermi_level_per_eV_per_atom": 0.32, "mean_states_per_eV_per_atom_in_ranges_from_the_fermi_level": {"−1.5 to 0 eV": 0.68, "−0.3 to 0 eV": 0.44, "0 to 0.3 eV": 0.22, "0 to 1.5 eV": 0.11}, "shares_at_the_fermi_level_percent": {"Te 5p": 62, "Cu 3d": 29, "Si 3p": 2, "Te 5s": 1, "the rest": 5}, "states_at_the_fermi_level_per_eV_per_atom_of_its_element": {"Cu 3d": 0.26, "Si 3p": 0.049, "Te 5s": 0.006, "Te 5p": 0.4}}, "ground_state": {"method": "r²SCAN+rVV10", "program": "our DFT code", "energy_above_hull_meV_per_atom": 2, "magnetic_order": "none"}, "notes_on_the_results": {"notes": ["Part of Si 3p lies far down, among the s bands, which pull its lower mark down to −11.9 eV, and can pull its centre too, which comes out at −5.13 eV, so neither is given as a value.", "Within 1.5 eV of the Fermi level the density of states, per eV and atom and averaged over about 0.1 eV, is highest (1.05) at the lower end of that range. Unaveraged, it is under 0.002, as in a gap or a very light band, from about +0.44 to +1.19 eV."]}, "run_times": {"this_property": ["Our DFT code, r²SCAN+rVV10 single point with density of states (14 atoms, 196 k-points, 1,008-point k-mesh for the density of states): 4.2 min on 16 vCPUs (Intel Xeon)."]}}